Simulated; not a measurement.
{"property": "nucleation of a metal on a surface: a small cluster, flat against heaped", "metal": "Pd", "atoms": 6, "substrate": "Rh(111)", "series": ["Pd clusters on Rh(111), by the number of atoms", "Clusters of 6 atoms on Rh(111), by the metal", "Clusters of 6 Pd atoms, by the substrate"], "slab": "The slab was cut from the bulk crystal, and its lowest 32 atoms are held. Its cell has 64 atoms.", "method": "Plane-wave PAW DFT, with a dipole correction, a 3×3 k-mesh and 0.15 eV of Gaussian smearing, from which the energies are extrapolated to none. PBEsol (cutoff 420 eV) chose the structures. r²SCAN+rVV10 (450 eV) and RPBE (420 eV) relaxed those again wherever they give a value, with no wider search. Each of these has its own lattice constant. In the DFT code each final energy had a search for lower electronic states with collinear spins, which doesn't try every magnetic order. There is no spin–orbit, zero-point or thermal term, and no vibrations were calculated. The free atom is in each method's lowest state, which needn't be the real atom's.", "search": "The learned potentials PET-MAD-S v1.6.0 and PET-OMat-S v1.0.0 (with D3) relaxed 220 random, grown and altered starts, and any that split or came within 4.3 Å of its periodic image was dropped. PBEsol at 420 eV on a 2×2 k-mesh shifted off Γ began to relax 19 of their low structures, and went on with 7, of which 3 had the full settings. A potential also chose some of the relaxations' steps, but every structure here ends on DFT's own forces (at most 0.06 eV/Å, or 0.08 in the other relaxed methods).", "definitions": "A cluster is heaped if an atom sits on top of others, or stands over 1.2 Å above one and clearly further from the slab, so an upright one counts. Any other is called flat, and can be tilted, puckered or even three-dimensional. Either may be a saddle. One under which a bond of the slab has parted counts apart, as reacted. Reactions, alloying and defects weren't searched for. But for their difference, the energies are of the lower of flat and heaped, and a positive binding is a gain.", "known_errors": "This method missed our own marks against measurements. In r²SCAN+rVV10, dimers' binding on metals had a median error of 47% (0.09 eV; always guessing the measured median gives 34%), too strong in 6 of 14, with the right sign in 10 of 11 changes over 0.1 eV. Lone atoms' binding, nearly all on metals, had a median error of 26% (0.53 eV; always guessing the measured median gives 15%), too strong in 21 of 26, with the right sign in 48 of 62 changes over 0.1 eV. Whether the flat cluster of six is the lower gave the observed wetting in 50 of 59 pairs, and wrongly said 'wets' in 9 and 'does not wet' in 0, while guessing that metals alone are wetted gets 50. No nitride, silica or passivated face was among these. A search of twice the effort from another seed, on 25 random pairs of this sort, ended over 0.1 eV lower for 8 of 129 structures and as much higher for 1 (by at most 1.2 eV, or 11% of that one's binding against free atoms). It found 6 forms that the first hadn't, and missed 3. With a denser mesh (and a metal one layer thicker) or a wider sheet, the binding per atom of 12 clusters of four against free atoms moved by at most 0.09 eV (2%). Heaped less flat moved by at most 0.11 eV (10% of its mean size), but for one case whose new search missed the lowest heap, by 2.0 eV.", "doubts": ["Bulk Pd is magnetic in r²SCAN+rVV10 and RPBE, which the real metal isn't.", "Some of these results are doubtful; see the notes after them."], "energies_eV": {"heaped less flat, for the whole cluster (positive if flat is lower)": {"PBEsol": 1.16, "r²SCAN+rVV10": 1.14, "RPBE": 0.97}, "binding per atom, against lone adatoms": {"PBEsol": 0.47, "r²SCAN+rVV10": 0.45, "RPBE": 0.31}, "binding of the last atom, against a lone adatom": {"PBEsol": 0.75, "r²SCAN+rVV10": 0.73, "RPBE": 0.5}, "energy per atom over the bulk metal": {"PBEsol": 0.25, "r²SCAN+rVV10": 0.28, "RPBE": 0.1}, "binding per atom, against free atoms": {"PBEsol": 4.19, "r²SCAN+rVV10": 4.16, "RPBE": 2.99}, "binding against two clusters, of 4 and 2 atoms": {"PBEsol": 1.13, "r²SCAN+rVV10": 1.08, "RPBE": 0.74}, "binding against two clusters, of 3 and 3 atoms": {"PBEsol": 1.14, "r²SCAN+rVV10": 1.11, "RPBE": 0.75}}, "agreement_on_the_sign": {"heaped less flat, for the whole cluster (positive if flat is lower)": "all 3 methods agree", "binding per atom, against lone adatoms": "all 3 methods agree"}, "structures_in_PBEsol": {"surface_cell_ang": [[10.69, 0.0], [5.35, 9.26]], "flat": {"shape": "planar", "raised_atoms": 0, "distances_between_neighbours_ang": [2.68, 2.68, 2.68, 2.68, 2.68, 2.68, 2.72, 2.72, 2.72], "each_atom's_nearest_in_the_slab_ang": ["Rh 2.66, Rh 2.66, Rh 2.67", "Rh 2.60, Rh 2.61, Rh 2.61", "Rh 2.66, Rh 2.66, Rh 2.67", "Rh 2.60, Rh 2.61, Rh 2.61", "Rh 2.61, Rh 2.61, Rh 2.61", "Rh 2.66, Rh 2.66, Rh 2.67"], "heights_over_the_clean_slab's_highest_atom_but_H_ang": [2.17, 2.1, 2.17, 2.1, 2.1, 2.17], "largest_move_of_a_slab_atom_but_H_ang": 0.05, "bader_charge_e": -0.34, "atoms'_Hirshfeld_moments_muB": [0.0, 0.0, 0.0, 0.0, 0.0, 0.0], "moment_of_the_cell_muB": 0.0, "work_function_eV": 4.63, "binding_within_the_cluster_lifted_off_and_frozen_eV": 10.43, "binding_of_that_frozen_cluster_to_the_slab_eV": 14.71, "distance_to_its_periodic_image_ang": 5.3, "atoms_from_its_middle_ang": ["Pd -1.36 0.79 0.03", "Pd 0.00 3.09 -0.03", "Pd 0.00 -1.57 0.03", "Pd 2.68 -1.55 -0.03", "Pd -2.68 -1.55 -0.03", "Pd 1.36 0.79 0.03"], "nearest_slab_atoms_ang": ["Rh 1.37 2.34 -2.12", "Rh 2.71 0.02 -2.12", "Rh -2.71 0.02 -2.12", "Rh -1.34 -2.36 -2.12", "Rh -1.37 2.34 -2.12", "Rh 1.34 -2.36 -2.12", "Rh 4.03 -2.33 -2.13", "Rh 0.00 4.65 -2.13", "Rh -4.03 -2.33 -2.13", "Rh 0.00 0.00 -2.12"]}, "heaped": {"shape": "three-dimensional", "raised_atoms": 1, "distances_between_neighbours_ang": [2.57, 2.6, 2.6, 2.69, 2.7, 2.7, 2.71, 2.71, 2.8, 2.8], "each_atom's_nearest_in_the_slab_ang": ["Rh 2.51, Rh 2.67, Rh 2.77", "Rh 2.55, Rh 2.65, Rh 2.66", "Rh 2.55, Rh 2.65, Rh 2.66", "Rh 3.44", "Rh 2.51, Rh 2.67, Rh 2.77", "Rh 2.57, Rh 2.62, Rh 2.62"], "heights_over_the_clean_slab's_highest_atom_but_H_ang": [2.13, 2.11, 2.11, 3.35, 2.13, 2.06], "largest_move_of_a_slab_atom_but_H_ang": 0.06, "bader_charge_e": -0.25, "atoms'_Hirshfeld_moments_muB": [0.0, 0.0, 0.0, 0.0, 0.0, 0.0], "moment_of_the_cell_muB": 0.0, "work_function_eV": 4.76, "binding_within_the_cluster_lifted_off_and_frozen_eV": 11.79, "binding_of_that_frozen_cluster_to_the_slab_eV": 12.2, "distance_to_its_periodic_image_ang": 6.0, "atoms_from_its_middle_ang": ["Pd 0.57 -2.36 -0.18", "Pd 2.25 -0.25 -0.20", "Pd 0.91 2.08 -0.20", "Pd -0.02 -0.01 1.03", "Pd -1.76 1.67 -0.18", "Pd -1.95 -1.12 -0.26"], "nearest_slab_atoms_ang": ["Rh -0.59 -1.88 -2.36", "Rh -1.92 0.43 -2.36", "Rh 3.49 0.47 -2.32", "Rh 2.15 2.79 -2.32", "Rh -3.28 -1.89 -2.32", "Rh 0.77 0.45 -2.29", "Rh 2.13 -1.89 -2.30", "Rh -0.57 2.79 -2.30", "Rh -3.24 2.77 -2.26", "Rh 0.78 -4.19 -2.26"]}}, "lone_adatom": {"binding_against_the_free_atom_eV": {"PBEsol": 3.72, "r²SCAN+rVV10": 3.71, "RPBE": 2.69}, "in_PBEsol": {"each_atom's_nearest_in_the_slab_ang": ["Rh 2.56, Rh 2.56, Rh 2.56"], "heights_over_the_clean_slab's_highest_atom_but_H_ang": [2.04], "largest_move_of_a_slab_atom_but_H_ang": 0.02, "bader_charge_e": -0.02, "atoms'_Hirshfeld_moments_muB": [0.0], "moment_of_the_cell_muB": 0.0, "work_function_eV": 4.91}}, "free_atom's_unpaired_electrons": {"PBEsol": 0.0, "r²SCAN+rVV10": 0.0, "RPBE": 0.0}, "bulk_metal_cohesive_energy_eV": {"PBEsol": 4.44, "r²SCAN+rVV10": 4.44, "RPBE": 3.09}, "clean_slab_in_PBEsol": {"work_function_eV": 5.29}, "other_runs": "Those of the lone adatom, the clean slab and the other references are in this pair's record of two atoms, and each smaller cluster's in its own.", "notes_on_the_results": {"doubts": ["With 4 and 6 Pd a learned potential gave a lower structure that came too near its periodic image, such as an endless chain, so a larger cell may hold a lower and longer shape.", "The program questioned the state or energy of the flat cluster of 5 in r²SCAN+rVV10 (lower_energy_magnetic_state), the heaped cluster of 5 in r²SCAN+rVV10 (lower_energy_magnetic_state), the flat cluster in r²SCAN+rVV10 (lower_energy_magnetic_state, unconfirmed_state) and the heaped cluster in r²SCAN+rVV10 (lower_energy_magnetic_state).", "The clean slab is magnetic in r²SCAN+rVV10, which may be an artefact, and the energies there include whatever of that magnetism the metal quenches."]}, "run_times": ["search for a cluster's structures on the learned potential PET-MAD-S v1.6.0 (70 atoms): 545 s on 8 vCPUs (AMD EPYC).", "search for a cluster's structures on the learned potential PET-OMat-S v1.0.0 (70 atoms): 289 s on 8 vCPUs (AMD EPYC).", "PBEsol points of a first look at a cluster (first steps chosen on PET-MAD-S v1.6.0, corrected to them), in the DFT code, 9 runs (70 atoms): 16 to 38 s each on one H100.", "PBEsol points of a first look at a cluster (first steps chosen on PET-OMat-S v1.0.0, corrected to them), in the DFT code, 10 runs (70 atoms): 15 to 31 s each on one H100.", "PBEsol points that relax a cluster (first steps chosen on PET-OMat-S v1.0.0, corrected to them), in the DFT code (70 atoms): 15 s on one H100.", "PBEsol points that relax a cluster, with the search for lower states (first steps chosen on PET-MAD-S v1.6.0, corrected to them), in the DFT code (70 atoms): 29 s on one H100.", "PBEsol points that relax a cluster, with the search for lower states (first steps chosen on PET-OMat-S v1.0.0, corrected to them), in the DFT code, 2 runs (70 atoms): 34 to 42 s each on one H100.", "r²SCAN+rVV10 points that relax a cluster, with the search for lower states (first steps chosen on PET-MAD-S v1.6.0, corrected to them), in the DFT code (70 atoms): 55 s on one H100.", "RPBE points that relax a cluster, with the search for lower states (first steps chosen on PET-MAD-S v1.6.0, corrected to them), in the DFT code (70 atoms): 37 s on one H100.", "PBEsol single points of a cluster lifted off its slab, with the search for lower states, in the DFT code, 2 runs (6 atoms): 10 to 18 s each on one H100.", "r²SCAN+rVV10 points that relax a cluster, with the search for lower states (first steps chosen on PET-OMat-S v1.0.0, corrected to them), in the DFT code (70 atoms): 39 s on one H100.", "RPBE points that relax a cluster, with the search for lower states (first steps chosen on PET-OMat-S v1.0.0, corrected to them), in the DFT code (70 atoms): 31 s on one H100."]}